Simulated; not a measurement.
{"formula": "Ca2Cu3Ge", "space_group": "P6_3/mmc", "property": "Bader charges", "method": {"name": "r²SCAN, with Bader's analysis of the density", "program": "our DFT code", "known_error": "In our tests on over 100 crystals, our DFT code's and VASP's mean charges of an element differed by 0.01 e in the median, and by about 0.3 e at most, in perchlorates, where our DFT code's match a calculation with all the electrons."}, "notes": ["A Bader charge is not an oxidation state: in a salt it's usually smaller, and in an alloy it also counts how the atoms share the space.", "Our own script averages the atoms' charges, and gives any maximum of the density on a bond between two like atoms of a non-metal or metalloid to those atoms.", "Electrons between the atoms, as in an electride, count as an atom's unless the density has a maximum there."], "structure": {"cell": {"a": 5.337, "c": 8.47}, "sites": [["Ca", "4f", "1/3", "2/3", 0.0562], ["Cu", "6h", 0.8331, 0.6662, 0.25], ["Ge", "2a", 0, 0, 0]], "relaxed_in": "r²SCAN", "starting_structure": "a guess, made by putting other elements into another crystal's structure, and relaxing or resizing it with learned potentials"}, "values": {"mean_charges_e": {"Ca": 1.3, "Cu": -0.54, "Ge": -0.98}, "mean_basin_volumes_Å3": {"Ca": 13.5, "Cu": 18.2, "Ge": 23.0}}, "ground_state": {"method": "r²SCAN", "program": "our DFT code", "energy_above_hull_meV_per_atom": 89, "magnetic_order": "none"}, "run_times": {"this_property": ["Our DFT code, r²SCAN single point with Bader charges (12 atoms, 486 k-points): 20 s on 4 vCPUs (AMD EPYC)."]}}